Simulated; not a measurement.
{"material": "P6₃/mmc MoSe₂(0001) on Fm-3m GeTe(111)", "family": "junctions of semiconductors and insulators", "design": {"substrate": "GeTe Fm-3m", "film": "MoSe2", "fit": 1}, "method": "One abrupt interface between two stoichiometric slabs in vacuum, at 0 K, with the film strained to the substrate. Indices are on the axes of each space group's standard setting. Each crystal was relaxed beforehand in r²SCAN+rVV10 in VASP. The learned potential PET-MAD ranked its faces and endings, and with D3 chose the arrangement, and but for magnetic metals and some other magnets set the film's thinning and inner displacements and each slab's far face, which DFT holds as they are. r²SCAN+rVV10 in our DFT code (PAW, 480 eV, dipole correction) relaxed up to 6 Å on each side of the interface, and the same atoms of each slab alone, for up to three pairs of endings. The values are those of the pair with the highest work of separation less the cost of its two cuts, which is the potential's less what the bare slabs gain in DFT. Band edges are those of the unstrained bulk crystals in HSE06, plus any spin–orbit shift from r²SCAN in VASP, lined up by the atoms' potentials in each slab's middle, and followed to the interface along any field there.", "check_against_measurements": {"summary": "The valence offsets were compared with published measurements on 103 pairs, whatever face was measured, and the conduction offsets on 40, many of them derived from measured gaps. They were 0.91 and 0.93 eV off (root mean square). Half of the valence offsets were within 0.38 eV, but 19 missed by over 1 eV, and the worst by 3.9 eV. Sorted afterwards, those with a face that is said to be made neutral by a partly filled plane, or with a warning of a field, did no better than predicting no change, and those with a gap of over 6 eV were about 1.2 eV off. The work and the dipole are unchecked. About a fifth of the library was added after this comparison: most of its magnets, ordered alloys and semimetals, every crystal of over 24 atoms, and those with Pr, Nd or a noble gas.", "properties": {"valence offset": {"bar": "missed, with a mean error in a change of 0.92 eV, against a bar of 0.35 and 1.76 for predicting no change", "least_change_taken_as_resolved": "0.95 eV"}, "conduction offset": {"bar": "missed, with a mean error in a change of 0.70 eV, against a bar of 0.35 and 1.42 for predicting no change", "least_change_taken_as_resolved": "0.95 eV"}}}, "known_limit": "Our DFT code often warns that a k-mesh, which is shifted off Γ, lacks the crystal's symmetry. For 107 bulk crystals with that warning, the HSE06 gaps were within 0.1 eV of VASP's. Its effect on the slabs is untested.", "warnings": ["Spin–orbit coupling may close or invert GeTe's gap, which these edges don't allow for, so they may be out by a few tenths of an eV.", "Nothing tests how far the two crystals would react in time, or whether this interface could be grown. Other faces, endings or oxygen contents can give very different values."], "caution": "Some of these results are doubtful; see the notes after them.", "substrate": {"formula": "GeTe", "space_group": "Fm-3m", "lattice_lengths_A": [5.945, 5.945, 5.945], "face": "(111)", "cells_in_the_ending": 2, "outer_planes_before_relaxing": "Ge, Te₂ at 1.7 Å", "on_the_relaxed_bare_face": "each element's outermost atom lies at a depth of 0.0 Å for Ge and 1.3 Å for Te", "hse06_gap_eV": 0.28, "r2scan_rvv10_gap_without_spin_orbit_coupling_eV": 0.12, "spin_orbit_coupling_included": true, "bare_ionisation_energy_eV": 4.43, "bare_electron_affinity_eV": 4.15}, "film": {"formula": "MoSe2", "space_group": "P6_3/mmc", "lattice_lengths_A": [3.31, 3.31, 13.126], "face": "(0001)", "cells_in_the_ending": 1, "outer_planes_before_relaxing": "Se, Mo at 1.7 Å", "on_the_relaxed_bare_face": "each element's outermost atom lies at a depth of 0.0 Å for Se and 1.7 Å for Mo", "note": "The lattice lengths are the unstrained crystal's, and the bare levels the strained film's.", "hse06_gap_eV": 1.4, "r2scan_rvv10_gap_without_spin_orbit_coupling_eV": 1.0, "spin_orbit_coupling_included": true, "bare_ionisation_energy_eV": 5.21, "bare_electron_affinity_eV": 3.81}, "fit": "7 cells of MoSe₂(0001) on 4 of GeTe(111), with [41-50] along [01-1], in 61.2 Å² and 140 atoms; the film is strained by −4.0% and −4.0% in the plane and +2.4% along its normal", "values": {"valence_offset_eV": -0.82, "conduction_offset_eV": 0.3, "work_of_separation_J_per_m2": 0.33, "shortest_distance_across_A": 3.13, "interface_dipole_eV": -0.04, "alignment": "straddling (type I), with the lower conduction edge in GeTe and the higher valence edge in GeTe"}, "standard_errors": {}, "definitions": {"valence_offset_eV": "The film's valence edge less the substrate's.", "conduction_offset_eV": "The film's conduction edge less the substrate's.", "work_of_separation_J_per_m2": "The energy to part the interface into two relaxed slabs, with the film still strained.", "shortest_distance_across_A": "The shortest distance between an atom of the substrate and one of the film.", "interface_dipole_eV": "How far joining raises the film's levels against the substrate's, from where a common vacuum level puts them."}, "search": ["the learned potential PET-MAD, with D3's dispersion, relaxed 32 placings, and has a work of separation of 0.39 J/m² for this one", "GeTe(111) is made neutral by a partly filled outer plane, and ends, before relaxing and in 2 cells of its face, in Ge, Te₂ at 1.7 Å", "MoSe₂ ends, before relaxing and in one cell of its face, in Se, Mo at 1.7 Å"], "other_endings": [], "bonding": "shortest distance across 3.13 Å (Se–Ge, the film's atom first); contacts within 1.17 times their covalent radii and 0.7 Å of both atoms' shortest: none", "structure": {"cell_A": [[4.204, 7.281, 0.0], [-8.407, 0.0, 0.0], [0.0, 0.0, 64.0]], "symbols": "Ge Te Te Ge Ge Te Te Ge Ge Te Te Ge Ge Te Te Ge Ge Te Te Ge Ge Te Te Ge Ge Te Te Ge Ge Te Te Ge Ge Te Te Ge Ge Te Te Ge Ge Te Te Ge Ge Te Te Ge Ge Te Te Ge Ge Te Te Ge Se Mo Se Se Mo Se Se Mo Se Se Mo Se Se Mo Se Se Mo Se Se Mo Se Se Mo Se Se Mo Se Se Mo Se Se Mo Se Se Mo Se Se Mo Se Se Mo Se Se Mo Se Se Mo Se Se Mo Se Se Mo Se Se Mo Se Se Mo Se Se Mo Se Se Mo Se Se Mo Se Se Mo Se Se Mo Se Se Mo Se Se Mo Se Se Mo Se", "substrate_atoms": 56, "positions_from_the_learned_potential_A": [[-2.09, 6.06, 7.1], [-4.19, 4.82, 8.47], [-2.1, 1.15, 8.49], [0.01, 0.04, 10.02], [-2.1, 3.71, 10.54], [-2.1, 6.01, 12.09], [-4.2, 2.41, 12.01], [-2.1, 1.21, 13.77], [-0.0, 4.85, 13.77], [-4.2, 7.28, 15.49], [-2.1, 3.64, 15.49], [-4.2, 2.43, 17.2], [-2.1, 6.07, 17.2], [-2.1, 1.21, 18.92], [-0.0, 4.85, 18.92], [-2.1, 3.64, 20.64], [4.2, 7.28, 20.64], [-4.2, 2.43, 22.35], [-2.1, 6.07, 22.35], [-4.2, 4.85, 24.07], [-2.1, 1.21, 24.07], [-2.11, 3.69, 25.74], [-0.01, 0.0, 25.81], [-2.1, 5.99, 27.31], [-4.23, 2.37, 27.79], [-4.2, 4.93, 29.28], [-2.13, 1.2, 29.28], [-2.16, 3.59, 30.63], [2.12, 6.06, 7.1], [0.01, 4.82, 8.47], [-6.3, 1.15, 8.49], [-4.2, 0.04, 10.02], [2.11, 3.71, 10.54], [2.1, 6.01, 12.09], [0.0, 2.41, 12.01], [-6.31, 1.21, 13.77], [-4.2, 4.85, 13.77], [0.0, 7.28, 15.49], [-6.31, 3.64, 15.49], [0.0, 2.43, 17.2], [2.1, 6.07, 17.2], [-6.31, 1.21, 18.92], [-4.2, 4.85, 18.92], [2.1, 3.64, 20.64], [-0.0, 7.28, 20.64], [0.0, 2.43, 22.35], [2.1, 6.07, 22.35], [0.0, 4.85, 24.07], [-6.31, 1.21, 24.07], [2.09, 3.69, 25.73], [-4.21, 0.01, 25.8], [2.12, 6.0, 27.3], [-0.0, 2.37, 27.81], [-0.04, 4.89, 29.35], [-6.32, 1.27, 29.39], [2.12, 3.7, 30.67], [-0.06, 1.19, 56.9], [1.14, 2.58, 55.2], [-0.06, 1.19, 53.5], [1.14, 2.57, 50.19], [-0.06, 1.18, 48.49], [1.14, 2.57, 46.79], [-0.06, 1.19, 43.48], [1.14, 2.57, 41.77], [-0.06, 1.19, 40.07], [1.15, 2.58, 36.76], [-0.06, 1.19, 35.08], [1.13, 2.57, 33.38], [-4.86, 5.35, 56.9], [-3.66, 6.74, 55.2], [-4.86, 5.35, 53.5], [-3.67, 6.73, 50.19], [-4.87, 5.34, 48.49], [-3.67, 6.73, 46.79], [-4.87, 5.35, 43.48], [-3.67, 6.73, 41.77], [-4.87, 5.35, 40.07], [-3.66, 6.74, 36.77], [-4.85, 5.36, 35.06], [-3.66, 6.75, 33.35], [-1.86, 6.39, 56.9], [-4.86, 0.5, 55.2], [-1.86, 6.39, 53.5], [-4.87, 0.49, 50.19], [-1.86, 6.38, 48.49], [-4.87, 0.49, 46.79], [-1.86, 6.39, 43.48], [-4.87, 0.49, 41.77], [-1.86, 6.39, 40.07], [-4.86, 0.51, 36.76], [-1.86, 6.42, 35.07], [-4.85, 0.51, 33.35], [-5.46, 2.23, 56.9], [-4.26, 3.62, 55.2], [-5.47, 2.23, 53.5], [-4.27, 3.61, 50.19], [-5.47, 2.22, 48.49], [-4.27, 3.61, 46.79], [-5.47, 2.23, 43.48], [-4.27, 3.61, 41.77], [-5.47, 2.23, 40.07], [-4.26, 3.63, 36.75], [-5.46, 2.23, 35.06], [-4.25, 3.62, 33.36], [-2.46, 3.27, 56.9], [-1.26, 4.66, 55.2], [-2.46, 3.27, 53.5], [-1.26, 4.65, 50.19], [-2.47, 3.26, 48.49], [-1.26, 4.65, 46.79], [-2.47, 3.27, 43.48], [-1.26, 4.65, 41.77], [-2.47, 3.27, 40.07], [-1.25, 4.67, 36.76], [-2.45, 3.28, 35.07], [-1.24, 4.68, 33.38], [0.54, 4.31, 56.9], [1.74, 5.7, 55.2], [0.54, 4.31, 53.5], [1.74, 5.69, 50.19], [0.54, 4.3, 48.49], [1.74, 5.69, 46.79], [0.54, 4.31, 43.48], [1.74, 5.69, 41.77], [0.54, 4.31, 40.07], [1.75, 5.71, 36.76], [0.56, 4.32, 35.07], [1.75, 5.72, 33.36], [-3.06, 0.15, 56.9], [-1.86, 1.54, 55.2], [-3.06, 0.15, 53.5], [-1.86, 1.53, 50.19], [-3.07, 0.14, 48.49], [-1.86, 1.53, 46.79], [-3.07, 0.15, 43.48], [-1.86, 1.53, 41.77], [-3.07, 0.15, 40.07], [-1.86, 1.55, 36.76], [-3.06, 0.16, 35.07], [-1.85, 1.54, 33.37]], "relaxed_positions_A": [[-2.09, 6.06, 7.1], [-4.19, 4.82, 8.47], [-2.1, 1.15, 8.49], [0.01, 0.04, 10.02], [-2.1, 3.71, 10.54], [-2.1, 6.01, 12.09], [-4.2, 2.41, 12.01], [-2.1, 1.21, 13.77], [0.0, 4.85, 13.77], [-4.2, 7.28, 15.49], [-2.1, 3.64, 15.49], [-4.2, 2.43, 17.2], [-2.1, 6.07, 17.2], [-2.1, 1.21, 18.92], [0.0, 4.85, 18.92], [-2.1, 3.64, 20.64], [4.2, 7.28, 20.64], [-4.2, 2.43, 22.35], [-2.1, 6.07, 22.35], [-4.2, 4.85, 24.07], [-2.1, 1.21, 24.07], [-2.1, 3.67, 25.77], [-0.01, 0.02, 25.79], [-2.08, 6.0, 27.28], [-4.21, 2.37, 27.74], [-4.2, 4.93, 29.24], [-2.13, 1.16, 29.25], [-2.16, 3.55, 30.55], [2.12, 6.06, 7.1], [0.01, 4.82, 8.47], [-6.3, 1.15, 8.49], [-4.2, 0.04, 10.02], [2.11, 3.71, 10.54], [2.1, 6.01, 12.09], [0.0, 2.41, 12.01], [-6.31, 1.21, 13.77], [-4.2, 4.85, 13.77], [0.0, 7.28, 15.49], [-6.31, 3.64, 15.49], [0.0, 2.43, 17.2], [2.1, 6.07, 17.2], [-6.31, 1.21, 18.92], [-4.2, 4.85, 18.92], [2.1, 3.64, 20.64], [0.0, 7.28, 20.64], [0.0, 2.43, 22.35], [2.1, 6.07, 22.35], [0.0, 4.85, 24.07], [-6.31, 1.21, 24.07], [2.09, 3.66, 25.76], [-4.21, 0.02, 25.78], [2.13, 6.03, 27.27], [0.01, 2.37, 27.76], [-0.06, 4.89, 29.31], [-6.31, 1.23, 29.33], [2.12, 3.65, 30.57], [-0.05, 1.2, 56.85], [1.15, 2.59, 55.14], [-0.05, 1.2, 53.45], [1.15, 2.59, 50.14], [-0.06, 1.2, 48.44], [1.15, 2.58, 46.73], [-0.06, 1.2, 43.42], [1.15, 2.59, 41.72], [-0.06, 1.2, 40.02], [1.15, 2.59, 36.74], [-0.06, 1.2, 35.05], [1.13, 2.58, 33.34], [-4.86, 5.36, 56.85], [-3.66, 6.75, 55.14], [-4.86, 5.36, 53.45], [-3.66, 6.75, 50.14], [-4.86, 5.36, 48.44], [-3.66, 6.74, 46.73], [-4.86, 5.36, 43.42], [-3.66, 6.75, 41.72], [-4.86, 5.36, 40.02], [-3.66, 6.75, 36.75], [-4.85, 5.37, 35.03], [-3.66, 6.76, 33.32], [-1.85, 6.4, 56.85], [-4.86, 0.51, 55.14], [-1.85, 6.4, 53.45], [-4.86, 0.51, 50.14], [-1.86, 6.4, 48.44], [-4.86, 0.5, 46.73], [-1.86, 6.4, 43.42], [-4.86, 0.51, 41.72], [-1.86, 6.4, 40.02], [-4.86, 0.52, 36.74], [-1.86, 6.42, 35.04], [-4.85, 0.51, 33.32], [-5.46, 2.24, 56.85], [-4.26, 3.63, 55.14], [-5.46, 2.24, 53.45], [-4.26, 3.63, 50.14], [-5.46, 2.24, 48.44], [-4.26, 3.62, 46.73], [-5.46, 2.24, 43.42], [-4.26, 3.63, 41.72], [-5.46, 2.24, 40.02], [-4.26, 3.63, 36.74], [-5.46, 2.24, 35.03], [-4.25, 3.63, 33.33], [-2.45, 3.28, 56.85], [-1.25, 4.67, 55.14], [-2.45, 3.28, 53.45], [-1.26, 4.67, 50.14], [-2.46, 3.28, 48.44], [-1.26, 4.66, 46.73], [-2.46, 3.28, 43.42], [-1.26, 4.67, 41.72], [-2.46, 3.28, 40.02], [-1.25, 4.68, 36.74], [-2.45, 3.29, 35.04], [-1.25, 4.68, 33.35], [0.55, 4.32, 56.85], [1.75, 5.71, 55.14], [0.55, 4.32, 53.45], [1.75, 5.71, 50.14], [0.55, 4.32, 48.44], [1.75, 5.7, 46.73], [0.55, 4.32, 43.42], [1.75, 5.71, 41.72], [0.54, 4.32, 40.02], [1.75, 5.71, 36.74], [0.56, 4.33, 35.04], [1.75, 5.72, 33.33], [-3.05, 0.16, 56.85], [-1.85, 1.55, 55.14], [-3.06, 0.16, 53.45], [-1.86, 1.55, 50.14], [-3.06, 0.16, 48.44], [-1.86, 1.54, 46.73], [-3.06, 0.16, 43.42], [-1.86, 1.55, 41.72], [-3.06, 0.16, 40.02], [-1.86, 1.55, 36.75], [-3.06, 0.17, 35.04], [-1.85, 1.55, 33.34]], "largest_force_eV_per_A": 0.021}, "notes_on_the_results": {"warnings": ["GeTe's bare levels, and so the dipole, are those of its partly filled plane, and may be far from a real surface's. So may the line-up, where the crystals hardly bond.", "In the slab of MoSe₂, the elements' potentials have shifted from the bulk's by amounts that differ by 0.25 eV, and their mean places its edges."]}, "run_times": ["structure search with the learned potential PET-MAD and D3 (140 atoms): 191 s on 16 vCPUs (AMD EPYC).", "r²SCAN+rVV10 potentials and edges of a bulk crystal in our DFT code, 2 runs (2 to 6 atoms): 3 to 5 s each on 16 vCPUs (AMD EPYC).", "HSE06 band edges of a bulk crystal in our DFT code, 2 runs (2 to 6 atoms): 5 to 9 s each on 16 vCPUs (AMD EPYC).", "r²SCAN+rVV10 relaxation of a slab in our DFT code, 3 runs (56 to 140 atoms): 60 to 272 s each on 16 vCPUs (AMD EPYC, Intel Xeon).", "r²SCAN+rVV10 single point of a slab in our DFT code, 3 runs (56 to 140 atoms): 58 to 333 s each on 16 vCPUs (AMD EPYC, Intel Xeon)."]}